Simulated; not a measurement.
{"property": "nucleation of a metal on a surface: a small cluster, flat against heaped", "metal": "Ir", "atoms": 6, "substrate": "bare RuO₂(110)", "series": ["Ir clusters on bare RuO₂(110), by the number of atoms", "Clusters of 6 atoms on bare RuO₂(110), by the metal", "Clusters of 6 Ir atoms, by the substrate"], "slab": "The slab was cut from the bulk crystal, with 3 trilayers. The lowest is held at the bulk's places. Its cell has 108 atoms. This slab's lowest state is magnetic in r²SCAN+rVV10, and more weakly so in RPBE, which wasn't checked against a measurement.", "method": "Plane-wave PAW DFT, with a dipole correction, a 3×3 k-mesh and 0.15 eV of Gaussian smearing, from which the energies are extrapolated to none. PBEsol (cutoff 510 eV) chose the structures. r²SCAN+rVV10 (570 eV) and RPBE (510 eV) relaxed those again wherever they give a value, with no wider search. All are on r²SCAN+rVV10's lattice. In the DFT code each final energy had a search for lower electronic states with collinear spins, which doesn't try every magnetic order. There is no spin–orbit, zero-point or thermal term, and no vibrations were calculated. The free atom is in each method's lowest state, which needn't be the real atom's.", "search": "The learned potentials PET-MAD-S v1.6.0 and PET-OMat-S v1.0.0 (with D3) and a third one relaxed 530 random, grown and altered starts, and any that split or came within 4.3 Å of its periodic image was dropped. PBEsol at 450 eV on a 2×2 k-mesh shifted off Γ began to relax 24 of their low structures, and went on with 5, of which 3 had the full settings. A potential also chose some of the relaxations' steps, but every structure here ends on DFT's own forces (at most 0.06 eV/Å, or 0.08 in the other relaxed methods).", "definitions": "A cluster is heaped if an atom sits on top of others, or stands over 1.2 Å above one and clearly further from the slab, so an upright one counts. Any other is called flat, and can be tilted, puckered or even three-dimensional. Either may be a saddle. One under which a bond of the slab has parted counts apart, as reacted. Reactions, alloying and defects weren't searched for. But for their difference, the energies are of the lower of flat and heaped, and a positive binding is a gain.", "known_errors": "This method missed our own marks against measurements. In r²SCAN+rVV10, dimers' binding on metals had a median error of 47% (0.09 eV; always guessing the measured median gives 34%), too strong in 6 of 14, with the right sign in 10 of 11 changes over 0.1 eV. Lone atoms' binding, nearly all on metals, had a median error of 26% (0.53 eV; always guessing the measured median gives 15%), too strong in 21 of 26, with the right sign in 48 of 62 changes over 0.1 eV. Whether the flat cluster of six is the lower gave the observed wetting in 50 of 59 pairs, and wrongly said 'wets' in 9 and 'does not wet' in 0, while guessing that metals alone are wetted gets 50. No nitride, silica or passivated face was among these. A search of twice the effort from another seed, on 25 random pairs of this sort, ended over 0.1 eV lower for 8 of 129 structures and as much higher for 1 (by at most 1.2 eV, or 11% of that one's binding against free atoms). It found 6 forms that the first hadn't, and missed 3. With a denser mesh (and a metal one layer thicker) or a wider sheet, the binding per atom of 12 clusters of four against free atoms moved by at most 0.09 eV (2%). Heaped less flat moved by at most 0.11 eV (10% of its mean size), but for one case whose new search missed the lowest heap, by 2.0 eV.", "doubts": ["Some of these results are doubtful; see the notes after them."], "energies_eV": {"heaped less flat, for the whole cluster (positive if flat is lower)": {"PBEsol": -0.18, "r²SCAN+rVV10": 0.25, "RPBE": -0.57}, "binding per atom, against lone adatoms": {"PBEsol": 1.8, "r²SCAN+rVV10": 1.87, "RPBE": 1.4}, "binding of the last atom, against a lone adatom": {"PBEsol": 1.83, "r²SCAN+rVV10": 2.06, "RPBE": 1.62}, "energy per atom over the bulk metal": {"PBEsol": 1.82, "r²SCAN+rVV10": 1.76, "RPBE": 1.51}, "binding per atom, against free atoms": {"PBEsol": 6.56, "r²SCAN+rVV10": 5.82, "RPBE": 5.02}, "binding against two clusters, of 4 and 2 atoms": {"PBEsol": 2.76, "r²SCAN+rVV10": 3.06, "RPBE": 3.05}, "binding against two clusters, of 3 and 3 atoms": {"PBEsol": 4.09, "r²SCAN+rVV10": 4.13, "RPBE": 4.39}}, "agreement_on_the_sign": {"heaped less flat, for the whole cluster (positive if flat is lower)": "the methods disagree", "binding per atom, against lone adatoms": "all 3 methods agree"}, "structures_in_PBEsol": {"surface_cell_ang": [[11.25, 0.0], [-4.16, 10.45]], "flat": {"shape": "planar", "raised_atoms": 0, "distances_between_neighbours_ang": [2.36, 2.41, 2.41, 2.44, 2.44, 2.44, 2.44], "each_atom's_nearest_in_the_slab_ang": ["O 1.96", "O 2.02", "O 2.09", "O 1.96", "O 1.96", "O 2.02"], "heights_over_the_clean_slab's_highest_atom_but_H_ang": [1.33, 0.92, 0.89, 1.37, 1.33, 0.92], "largest_move_of_a_slab_atom_but_H_ang": 0.45, "bader_charge_e": 1.7, "atoms'_Hirshfeld_moments_muB": [0.0, 0.0, 0.0, 0.0, 0.0, 0.0], "moment_of_the_cell_muB": 3.6, "work_function_eV": 5.22, "binding_within_the_cluster_lifted_off_and_frozen_eV": 27.03, "binding_of_that_frozen_cluster_to_the_slab_eV": 12.13, "distance_to_its_periodic_image_ang": 5.9, "atoms_from_its_middle_ang": ["Ir -1.37 2.33 0.20", "Ir -2.70 0.36 -0.20", "Ir -0.61 -0.90 -0.24", "Ir 0.69 1.01 0.24", "Ir 2.67 -0.41 0.20", "Ir 1.33 -2.38 -0.20"], "nearest_slab_atoms_ang": ["O 1.55 2.29 -0.96", "O -0.99 3.88 -0.93", "O 3.97 0.51 -0.93", "O 0.86 -4.18 -0.98", "O -4.20 -0.75 -0.98", "O -1.69 -2.49 -1.08", "Ru -0.12 -0.18 -2.57", "Ru -2.65 1.60 -2.36", "Ru 2.46 -1.87 -2.36", "O 0.48 -2.04 -2.72", "O -2.07 -0.31 -2.72", "O 1.83 0.00 -2.49", "O -0.68 1.70 -2.49", "O 3.12 -3.79 -2.24", "O -4.67 1.50 -2.24", "Ru -0.57 -3.61 -2.27", "Ru -3.14 -1.87 -2.27", "Ru 0.40 3.28 -2.28", "Ru 2.90 1.58 -2.28", "O 4.44 -1.78 -2.21", "O -3.30 3.47 -2.21"]}, "heaped": {"shape": "three-dimensional", "raised_atoms": 2, "distances_between_neighbours_ang": [2.36, 2.39, 2.39, 2.4, 2.4, 2.4, 2.4, 2.47, 2.47], "each_atom's_nearest_in_the_slab_ang": ["O 1.93", "O 1.93", "O 1.93", "O 1.93", "O 4.19", "O 4.19"], "heights_over_the_clean_slab's_highest_atom_but_H_ang": [1.19, 1.19, 1.19, 1.19, 3.24, 3.24], "largest_move_of_a_slab_atom_but_H_ang": 0.38, "bader_charge_e": 1.5, "atoms'_Hirshfeld_moments_muB": [0.0, 0.0, 0.0, 0.0, -0.3, -0.3], "moment_of_the_cell_muB": 2.9, "work_function_eV": 4.57, "binding_within_the_cluster_lifted_off_and_frozen_eV": 28.48, "binding_of_that_frozen_cluster_to_the_slab_eV": 10.85, "distance_to_its_periodic_image_ang": 7.9, "atoms_from_its_middle_ang": ["Ir -1.68 -0.35 -0.69", "Ir 0.30 -1.69 -0.69", "Ir 1.68 0.35 -0.68", "Ir -0.30 1.69 -0.68", "Ir -0.97 0.66 1.37", "Ir 0.97 -0.66 1.37"], "nearest_slab_atoms_ang": ["O -0.26 -3.25 -1.68", "O 0.26 3.25 -1.68", "O 2.92 1.45 -1.68", "O -2.92 -1.45 -1.68", "Ru -1.29 0.88 -3.11", "Ru 1.29 -0.88 -3.11", "O -0.68 -1.00 -3.26", "O 0.68 1.00 -3.26", "O -3.28 0.79 -3.04", "O 3.28 -0.79 -3.04", "O -1.95 2.75 -3.04", "O 1.95 -2.75 -3.04", "Ru -1.75 -2.58 -3.04", "Ru 1.75 2.58 -3.04"]}}, "lone_adatom": {"binding_against_the_free_atom_eV": {"PBEsol": 4.75, "r²SCAN+rVV10": 3.95, "RPBE": 3.62}, "in_PBEsol": {"each_atom's_nearest_in_the_slab_ang": ["O 1.79, O 1.79"], "heights_over_the_clean_slab's_highest_atom_but_H_ang": [0.96], "largest_move_of_a_slab_atom_but_H_ang": 0.58, "bader_charge_e": 0.83, "atoms'_Hirshfeld_moments_muB": [-0.1], "moment_of_the_cell_muB": 5.0, "work_function_eV": 5.11}}, "free_atom's_unpaired_electrons": {"PBEsol": 3.0, "r²SCAN+rVV10": 3.0, "RPBE": 3.0}, "bulk_metal_cohesive_energy_eV": {"PBEsol": 8.38, "r²SCAN+rVV10": 7.58, "RPBE": 6.53}, "clean_slab_in_PBEsol": {"work_function_eV": 5.39}, "other_runs": "Those of the lone adatom, the clean slab and the other references are in this pair's record of two atoms, and each smaller cluster's in its own.", "notes_on_the_results": {"doubts": ["With 1 and 2 Ir a reacted structure lies lower in PBEsol, so the intact ones that the energies use are only metastable.", "The clean slab is magnetic in PBEsol, r²SCAN+rVV10 and RPBE, which may be an artefact, and the energies there include whatever of that magnetism the metal quenches."]}, "run_times": ["relaxations with a learned potential, and not DFT, 5 runs (114 atoms): 1 to 37 s each on one shared H100.", "search for a cluster's structures on the learned potential PET-MAD-S v1.6.0 (114 atoms): 1,345 s on 8 vCPUs (AMD EPYC).", "search for a cluster's structures on the learned potential PET-OMat-S v1.0.0 (114 atoms): 795 s on 8 vCPUs (AMD EPYC).", "PBEsol points of a first look at a cluster, in the DFT code, 10 runs (114 atoms): 143 to 266 s each on 16 vCPUs (AMD EPYC, Intel Xeon).", "PBEsol points of a first look at a cluster (first steps chosen on PET-OMat-S v1.0.0, corrected to them), in the DFT code, 8 runs (114 atoms): 165 to 349 s each on 16 vCPUs (AMD EPYC, Intel Xeon).", "PBEsol points of a first look at a cluster (first steps chosen on PET-MAD-S v1.6.0, corrected to them), in the DFT code, 6 runs (114 atoms): 165 to 224 s each on 16 vCPUs (AMD EPYC).", "PBEsol points that relax a cluster (first steps chosen on PET-MAD-S v1.6.0, corrected to them), in the DFT code, 2 runs (114 atoms): 182 to 197 s each on 16 vCPUs (AMD EPYC).", "PBEsol points that relax a cluster, in the DFT code, 2 runs (114 atoms): 155 to 218 s each on 16 vCPUs (AMD EPYC, Intel Xeon).", "PBEsol points that relax a cluster, with the search for lower states (first steps chosen on PET-MAD-S v1.6.0, corrected to them), in the DFT code (114 atoms): 516 s on 32 vCPUs (AMD EPYC).", "PBEsol points that relax a cluster, with the search for lower states, in the DFT code, 2 runs (114 atoms): 541 to 1,327 s each on 32 vCPUs (AMD EPYC, Intel Xeon).", "r²SCAN+rVV10 points that relax a cluster, with the search for lower states (first steps chosen on PET-MAD-S v1.6.0, corrected to them), in the DFT code (114 atoms): 644 s on 32 vCPUs (AMD EPYC).", "RPBE points that relax a cluster, with the search for lower states (first steps chosen on PET-MAD-S v1.6.0, corrected to them), in the DFT code (114 atoms): 815 s on 32 vCPUs (Intel Xeon).", "PBEsol single points of a cluster lifted off its slab, with the search for lower states, in the DFT code, 2 runs (6 atoms): 71 to 116 s each on 8 vCPUs (AMD EPYC, Intel Xeon).", "r²SCAN+rVV10 points that relax a cluster, with the search for lower states, in the DFT code (114 atoms): 829 s on 32 vCPUs (AMD EPYC).", "RPBE points that relax a cluster, with the search for lower states, in the DFT code (114 atoms): 854 s on 32 vCPUs (AMD EPYC)."]}